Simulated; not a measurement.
{"formula": "CaFeRhC2", "space_group": "I-4m2", "property": "plasma frequency and Fermi velocity", "method": {"name": "r²SCAN", "program": "The DFT code and BoltzTraP2 26.3.1", "known_error": "In our tests on 28 metals, its plasma frequencies missed the measured ones by 13% in the median and were mostly too high, most of all in the magnets Fe and FeSn, at 1.7 and 2.6 times the measured."}, "notes": ["BoltzTraP2 interpolated the bands from 431 irreducible k-points. The sums over the Fermi surface are at 300 K, without spin–orbit coupling, averaged over magnetic domains. The plasma frequency is Drude's, unscreened. All electrons are taken to have one mean free path λ, which isn't calculated. Correlations that make electrons heavier are left out.", "These are the figures of the magnetic order that is given, and can change much with that order.", "The remaining notes are on the crystal's structure and ground state.", "r²SCAN can give a metal moments that are too large, or that the real one lacks, and can choose the wrong order."], "caution": "The crystal's structure or ground state is in some doubt; see the notes after the results.", "structure": {"cell": {"a": 3.569, "c": 10.209}, "sites": [["Ca", "2a", 0, 0, 0], ["Fe", "2c", 0, 0.5, 0.25], ["Rh", "2d", 0, 0.5, 0.75], ["C", "4e", 0, 0, 0.3407]], "relaxed_in": "r²SCAN", "starting_structure": "a guess, made by putting other elements into a known structure and scaling its cell"}, "values": {"plasma_frequency_eV": 2.63, "rms_fermi_velocity_1e5_m_per_s": 3.55, "resistivity_times_mean_free_path_1e-16_ohm_m2": 27.3, "lowest_plasma_frequency_eV": 1.81, "highest_plasma_frequency_eV": 2.95, "resistivity_times_mean_free_path_along_best_axis_1e-16_ohm_m2": 22.9, "resistivity_times_mean_free_path_along_worst_axis_1e-16_ohm_m2": 44.4}, "ground_state": {"method": "r²SCAN", "program": "dft", "energy_above_hull_meV_per_atom": 361, "magnetic_order": "antiferromagnetic"}, "notes_on_the_results": {"notes": ["The plasma frequency is 2.95 eV in the ab plane and 1.81 along c, with a root mean square of 2.63. On their own k-mesh, these sums have 0.27 states per eV and atom at the Fermi level.", "The resistivity times λ is 22.9 × 10⁻¹⁶ Ω m² in the ab plane and 44.4 along c, with a harmonic mean of 27.3.", "The remaining notes are on the crystal's structure and ground state.", "In its magnetic order, a distortion strains the crystal by up to 1.6% and shifts atoms by up to 0.08 Å, which is averaged out in the structure that is given."]}, "run_times": {"this_property": ["r²SCAN single point with band energies, 3 runs (10 atoms, 800 k-points, spin-polarised): from 37 s (bands at 184 k-points) to 54 s (bands at 431 k-points) on 16 vCPUs (AMD EPYC), summing to 2.2 min.", "BoltzTraP2, band interpolation and Boltzmann transport, 2 runs (10 atoms, 12 bands): 6 s (184 irreducible k-points) and 6 s (431 irreducible k-points) on 4 vCPUs (AMD EPYC).", "Together these used 36 vCPU-minutes."]}}